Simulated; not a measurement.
{"formula": "RbAuBr6", "space_group": "P-1", "property": "Bader charges", "method": {"name": "r²SCAN+rVV10, with Bader's analysis of the density", "program": "our DFT code", "known_error": "In our tests on over 100 crystals, our DFT code's and VASP's mean charges of an element differed by 0.01 e in the median, and by about 0.3 e at most, in perchlorates, where our DFT code's match a calculation with all the electrons."}, "notes": ["Sites are numbered by element in the order of the structure's list, and are given only where an element's atoms differ by 0.05 e or more.", "A Bader charge is not an oxidation state: in a salt it's usually smaller, and in an alloy it also counts how the atoms share the space.", "Our own script averages the atoms' charges, and gives any maximum of the density on a bond between two like atoms of a non-metal or metalloid to those atoms.", "The values leave out spin–orbit coupling.", "The remaining notes are on the crystal's structure and ground state.", "In our tests on compounds of Rh, Ir, Pd, Pt or Au with oxygen or a halogen, the gap in r²SCAN+rVV10 was typically 30 to 50% narrower than HSE06's, which may itself be too wide."], "structure": {"cell": {"a": 5.228, "b": 7.036, "c": 7.678, "alpha": 99.34, "beta": 94.42, "gamma": 107.73}, "sites": [["Rb", "1a", 0, 0, 0], ["Au", "1f", 0.5, 0, 0.5], ["Br", "2i", 0.2057, 0.5699, 0.1041], ["Br", "2i", 0.2793, 0.2366, 0.6384], ["Br", "2i", 0.3891, 0.7965, 0.7301]], "relaxed_in": "r²SCAN+rVV10", "starting_structure": "a guess, made by putting other elements into another crystal's structure, and relaxing or resizing it with learned potentials"}, "values": {"mean_charges_e": {"Rb": 0.86, "Au": 0.53, "Br": -0.23}, "charges_of_unlike_sites_e": {"Br1": -0.1, "Br2": -0.25, "Br3": -0.34}, "mean_basin_volumes_Å3": {"Rb": 28.1, "Au": 22.4, "Br": 34.8}}, "ground_state": {"method": "r²SCAN+rVV10", "program": "our DFT code", "energy_above_hull_meV_per_atom": 7, "magnetic_order": "none"}, "run_times": {"this_property": ["Our DFT code, r²SCAN+rVV10 single point with Bader charges (8 atoms, 160 k-points): 19 s on 16 vCPUs (Intel Xeon)."]}}